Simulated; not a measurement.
{"formula": "Zr2Mn5B4", "space_group": "Fmmm", "property": "a calculation that gave no result", "of": {"calculation": "magnetocrystalline anisotropy", "settings": {"functional": "r2SCAN", "self-consistent": false}}, "method": {"name": "magnetocrystalline anisotropy, for the crystal as relaxed in r²SCAN", "program": "dft"}, "notes": ["The remaining notes are on the crystal's structure and ground state.", "r²SCAN can give a metal moments that are too large, or that the real one lacks, and can choose the wrong order.", "r²SCAN's large moments on Mn made several metals' volumes over 5% too large in our tests."], "caution": "The crystal's structure or ground state is in some doubt; see the notes after the results.", "structure": {"cell": {"a": 4.841, "b": 9.208, "c": 11.358}, "sites": [["Zr", "8i", 0, 0, 0.3573], ["Mn", "4a", 0, 0, 0], ["Mn", "8e", 0.25, 0.25, 0], ["Mn", "8f", 0.25, 0.25, 0.25], ["B", "16m", 0, 0.1194, 0.1445]], "relaxed_in": "r²SCAN", "starting_structure": "a guess, made by putting other elements into a known structure and scaling its cell"}, "ground_state": {"method": "r²SCAN", "program": "dft", "energy_above_hull_meV_per_atom": 226, "magnetic_order": "antiferromagnetic"}, "notes_on_the_results": {"notes": ["The anisotropy is not settled, since spin–orbit coupling cants the spins or mixes the levels too strongly for second variation to hold. Second variation gives K = 5.38 MJ/m³, which isn't given as a value. Spin–orbit coupling is added to the collinear state by second variation. In r²SCAN the spin moments within atomic spheres are Mn2 ±3.01, Mn3 ±1.83 μB. The finest k-mesh has 5,184 points, with 143 empty bands and a smearing of 0.1 eV.", "The remaining notes are on the crystal's structure and ground state.", "The crystal's relaxation moved far from the starting structure."]}, "run_times": {"this_calculation": ["r²SCAN single point with force-theorem magnetic anisotropy, 3 runs (22 atoms, 192 k-points, spin-polarised): from 71 s to 32 min (5,184-point k-mesh for the non-self-consistent bands) on 16 vCPUs (AMD EPYC), summing to 38 min.", "pymatgen, Ewald sums of magnetic dipoles: 1 s on 4 vCPUs (Intel Xeon).", "Together these used 10 vCPU-hours."]}}